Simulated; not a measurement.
{"series": "The (109)[010] symmetric tilt boundary in C11b crystals", "what_changes": "the crystal", "about": "These values are gathered from the members' own records, and the series may have further members that aren't given here. A pair of members is compared in the methods that have both. The methods disagree on it if two put it in opposite orders, each by more than any stated margin, and it's otherwise too close to tell if one is within that margin. Signs are counted likewise. A percentage is null where the mean size is within the margin. Agreement between methods doesn't show that they're right.", "quantities": [{"quantity": "the boundary's energy, in J/m²", "methods_and_checks": [{"for": ["MoSi2"], "about": "DFT at 0 K in the DFT code, on the lowest form that a search with potentials found, but for any that was set aside. r²SCAN relaxed it, and PBEsol and RPBE are single points, scaled to their own bulk volumes. The boundary has the crystal's own composition. The parted faces keep the boundary's repeat, or a small multiple of it, with no larger reconstruction, and may keep part of the boundary. A larger repeat or a further search may find a weaker cut. Our energies of conducting compounds' boundaries have no lab check, as we found no usable measurement."}, {"for": ["WSi2"], "about": "DFT at 0 K in the DFT code, on the lowest form that a search with potentials found, but for any that was set aside. r²SCAN relaxed it, and PBEsol and RPBE are single points, scaled to their own bulk volumes. The boundary has the crystal's own composition. The parted faces keep the boundary's repeat, with no larger reconstruction, and may keep part of the boundary. A larger repeat or a further search may find a weaker cut. Our energies of conducting compounds' boundaries have no lab check, as we found no usable measurement."}], "members": [{"member": "MoSi2", "r²SCAN": 1.948, "PBEsol": 1.966, "RPBE": 1.756}, {"member": "WSi2", "r²SCAN": 2.084, "PBEsol": 2.07, "RPBE": 1.859}], "agreement": {"margin": 0.02, "all methods": {"on_each_member's_sign": {"agree": 2, "disagree": 0}, "on_each_pair's_order": {"agree": 1, "disagree": 0}}, "PBEsol against r²SCAN": {"on_each_member's_sign": {"agree": 2, "disagree": 0}, "on_each_pair's_order": {"agree": 1, "disagree": 0}, "mean_difference": 0.002, "mean_absolute_difference_as_percent_of_the_mean_size": 0.8, "mean_absolute_difference_in_changes_between_members_as_percent_of_their_mean_size": 23.5}, "RPBE against r²SCAN": {"on_each_member's_sign": {"agree": 2, "disagree": 0}, "on_each_pair's_order": {"agree": 1, "disagree": 0}, "mean_difference": -0.209, "mean_absolute_difference_as_percent_of_the_mean_size": 10.3, "mean_absolute_difference_in_changes_between_members_as_percent_of_their_mean_size": 24.3}}}, {"quantity": "the work of separation, in J/m²", "methods_and_checks": [{"for": ["MoSi2"], "about": "DFT at 0 K in the DFT code, on the lowest form that a search with potentials found, but for any that was set aside. r²SCAN relaxed it, and PBEsol and RPBE are single points, scaled to their own bulk volumes. The boundary has the crystal's own composition. The parted faces keep the boundary's repeat, or a small multiple of it, with no larger reconstruction, and may keep part of the boundary. A larger repeat or a further search may find a weaker cut. Our energies of conducting compounds' boundaries have no lab check, as we found no usable measurement."}, {"for": ["WSi2"], "about": "DFT at 0 K in the DFT code, on the lowest form that a search with potentials found, but for any that was set aside. r²SCAN relaxed it, and PBEsol and RPBE are single points, scaled to their own bulk volumes. The boundary has the crystal's own composition. The parted faces keep the boundary's repeat, with no larger reconstruction, and may keep part of the boundary. A larger repeat or a further search may find a weaker cut. Our energies of conducting compounds' boundaries have no lab check, as we found no usable measurement."}], "members": [{"member": "MoSi2", "r²SCAN": 3.18, "PBEsol": 3.53, "RPBE": 2.71}, {"member": "WSi2", "r²SCAN": 3.45, "PBEsol": 3.71, "RPBE": 2.94}], "agreement": {"margin": 0.04, "all methods": {"on_each_member's_sign": {"agree": 2, "disagree": 0}, "on_each_pair's_order": {"agree": 1, "disagree": 0}}, "PBEsol against r²SCAN": {"on_each_member's_sign": {"agree": 2, "disagree": 0}, "on_each_pair's_order": {"agree": 1, "disagree": 0}, "mean_difference": 0.305, "mean_absolute_difference_as_percent_of_the_mean_size": 9.2, "mean_absolute_difference_in_changes_between_members_as_percent_of_their_mean_size": 33.3}, "RPBE against r²SCAN": {"on_each_member's_sign": {"agree": 2, "disagree": 0}, "on_each_pair's_order": {"agree": 1, "disagree": 0}, "mean_difference": -0.49, "mean_absolute_difference_as_percent_of_the_mean_size": 14.8, "mean_absolute_difference_in_changes_between_members_as_percent_of_their_mean_size": 14.8}}}, {"quantity": "the excess volume, in Å³/Å²", "methods_and_checks": [{"for": ["MoSi2"], "about": "DFT at 0 K in the DFT code, on the lowest form that a search with potentials found, but for any that was set aside. r²SCAN relaxed it, and PBEsol and RPBE are single points, scaled to their own bulk volumes. The boundary has the crystal's own composition. The parted faces keep the boundary's repeat, or a small multiple of it, with no larger reconstruction, and may keep part of the boundary. A larger repeat or a further search may find a weaker cut. Our energies of conducting compounds' boundaries have no lab check, as we found no usable measurement."}, {"for": ["WSi2"], "about": "DFT at 0 K in the DFT code, on the lowest form that a search with potentials found, but for any that was set aside. r²SCAN relaxed it, and PBEsol and RPBE are single points, scaled to their own bulk volumes. The boundary has the crystal's own composition. The parted faces keep the boundary's repeat, with no larger reconstruction, and may keep part of the boundary. A larger repeat or a further search may find a weaker cut. Our energies of conducting compounds' boundaries have no lab check, as we found no usable measurement."}], "members": [{"member": "MoSi2", "r²SCAN": 0.25}, {"member": "WSi2", "r²SCAN": 0.26}]}]}